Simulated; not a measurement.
{"material": "I-42m Cu₂ZnGeSe₄(001) on Cm InGa₃N₄(010) [wurtzite (11-20)]", "family": "junctions of semiconductors and insulators", "design": {"substrate": "InGa3N4", "film": "Cu2ZnGeSe4", "fit": 1}, "method": "One abrupt interface between two stoichiometric slabs in vacuum, at 0 K, with the film strained to the substrate. Indices are on the axes of each space group's standard setting. Each crystal was relaxed beforehand in r²SCAN+rVV10 in VASP. The learned potential PET-MAD ranked its faces and endings, and with D3 chose the arrangement, and but for magnetic metals and some other magnets set the film's thinning and inner displacements and each slab's far face, which DFT holds as they are. r²SCAN+rVV10 in our DFT code (PAW, 480 eV, dipole correction) relaxed up to 6 Å on each side of the interface, and the same atoms of each slab alone, for up to three pairs of endings. The values are those of the pair with the highest work of separation less the cost of its two cuts, which is the potential's less what the bare slabs gain in DFT. Band edges are those of the unstrained bulk crystals in HSE06, plus any spin–orbit shift from r²SCAN in VASP, lined up by the atoms' potentials in each slab's middle, and followed to the interface along any field there.", "check_against_measurements": {"summary": "The valence offsets were compared with published measurements on 103 pairs, whatever face was measured, and the conduction offsets on 40, many of them derived from measured gaps. They were 0.91 and 0.93 eV off (root mean square). Half of the valence offsets were within 0.38 eV, but 19 missed by over 1 eV, and the worst by 3.9 eV. Sorted afterwards, those with a face that is said to be made neutral by a partly filled plane, or with a warning of a field, did no better than predicting no change, and those with a gap of over 6 eV were about 1.2 eV off. The work and the dipole are unchecked. About a fifth of the library was added after this comparison: most of its magnets, ordered alloys and semimetals, every crystal of over 24 atoms, and those with Pr, Nd or a noble gas.", "properties": {"valence offset": {"bar": "missed, with a mean error in a change of 0.92 eV, against a bar of 0.35 and 1.76 for predicting no change", "least_change_taken_as_resolved": "0.95 eV"}, "conduction offset": {"bar": "missed, with a mean error in a change of 0.70 eV, against a bar of 0.35 and 1.42 for predicting no change", "least_change_taken_as_resolved": "0.95 eV"}}}, "warnings": ["InGa₃N₄ is a small ordered cell, which stands for a crystal whose mixed atoms are usually disordered. Its gap and band edges may differ from a random one's by a few tenths of an eV.", "Nothing tests how far the two crystals would react in time, or whether this interface could be grown. Other faces, endings or oxygen contents can give very different values."], "caution": "Some of these results are doubtful; see the notes after them.", "substrate": {"formula": "InGa3N4", "space_group": "Cm", "lattice_lengths_A": [12.058, 3.263, 5.677], "face": "(010)", "cells_in_the_ending": 1, "outer_planes_before_relaxing": "InGa₃N₄, InGa₃N₄ at 1.6 Å", "on_the_relaxed_bare_face": "each element's outermost atom lies at a depth of 0.0 Å for N, 0.1 Å for In and 0.4 Å for Ga", "hse06_gap_eV": 2.19, "r2scan_rvv10_gap_without_spin_orbit_coupling_eV": 1.36, "spin_orbit_coupling_included": true, "bare_ionisation_energy_eV": 6.17, "bare_electron_affinity_eV": 3.99}, "film": {"formula": "Cu2ZnGeSe4", "space_group": "I-42m", "lattice_lengths_A": [5.562, 5.562, 11.136], "face": "(001)", "cells_in_the_ending": 1, "outer_planes_before_relaxing": "Cu, Se₂ at 1.3 Å, ZnGe at 2.8 Å (the cut goes through a plane of Cu₂, and leaves it partly filled, with Cu)", "on_the_relaxed_bare_face": "each element's outermost atom lies at a depth of 0.0 Å for Cu, 0.1 Å for Se, 1.6 Å for Zn and 1.6 Å for Ge", "note": "The lattice lengths are the unstrained crystal's, and the bare levels the strained film's.", "hse06_gap_eV": 0.8, "r2scan_rvv10_gap_without_spin_orbit_coupling_eV": 0.11, "spin_orbit_coupling_included": true, "bare_ionisation_energy_eV": 5.18, "bare_electron_affinity_eV": 4.38}, "fit": "2 cells of Cu₂ZnGeSe₄(001) on 1 of InGa₃N₄(010), with [010] along [001], in 60.5 Å² and 176 atoms; the film is strained by +2.1% and −4.1% in the plane and +1.4% along its normal", "values": {"valence_offset_eV": 0.54, "conduction_offset_eV": -0.85, "work_of_separation_J_per_m2": 1.12, "shortest_distance_across_A": 1.94, "interface_dipole_eV": -0.46, "alignment": "straddling (type I), with the lower conduction edge in Cu₂ZnGeSe₄ and the higher valence edge in Cu₂ZnGeSe₄"}, "standard_errors": {}, "definitions": {"valence_offset_eV": "The film's valence edge less the substrate's.", "conduction_offset_eV": "The film's conduction edge less the substrate's.", "work_of_separation_J_per_m2": "The energy to part the interface into two relaxed slabs, with the film still strained.", "shortest_distance_across_A": "The shortest distance between an atom of the substrate and one of the film.", "interface_dipole_eV": "How far joining raises the film's levels against the substrate's, from where a common vacuum level puts them."}, "search": ["the learned potential PET-MAD, with D3's dispersion, relaxed 32 placings, and has a work of separation of 1.10 J/m² for this one", "InGa₃N₄ ends, before relaxing and in one cell of its face, in InGa₃N₄, InGa₃N₄ at 1.6 Å", "Cu₂ZnGeSe₄ ends, before relaxing and in one cell of its face, in Cu, Se₂ at 1.3 Å, ZnGe at 2.8 Å (the cut goes through a plane of Cu₂, and leaves it partly filled, with Cu)", "InGa₃N₄'s indices are on its ordered cell's axes, and its (010) is the (11-20) face of its parent wurtzite"], "other_endings": [], "bonding": "shortest distance across 1.94 Å (Cu–N, the film's atom first); contacts within 1.17 times their covalent radii and 0.7 Å of both atoms' shortest: Cu–N 3.3 per nm² at 1.94–1.95 Å, Se–In 1.7 per nm² at 2.65 Å, Se–Ga 5.0 per nm² at 2.68–2.77 Å", "structure": {"cell_A": [[5.677, 0.0, 0.0], [0.051, 10.665, 0.0], [0.0, 0.0, 57.6]], "symbols": "In Ga Ga Ga N N N N In Ga Ga Ga N N N N In Ga Ga Ga N N N N In Ga Ga Ga N N N N In Ga Ga Ga N N N N In Ga Ga Ga N N N N In Ga Ga Ga N N N N In Ga Ga Ga N N N N In Ga Ga Ga N N N N In Ga Ga Ga N N N N In Ga Ga Ga N N N N In Ga Ga Ga N N N N In Ga Ga Ga N N N N In Ga Ga Ga N N N N Cu Se Se Zn Ge Se Se Cu Cu Se Se Zn Ge Se Se Cu Cu Se Se Zn Ge Se Se Cu Cu Se Se Zn Ge Se Se Cu Cu Se Se Zn Ge Se Se Cu Cu Se Se Zn Ge Se Se Cu Cu Se Se Zn Ge Se Se Cu Cu Se Se Zn Ge Se Se Cu", "substrate_atoms": 112, "positions_from_the_learned_potential_A": [[2.76, 5.26, 7.13], [1.18, 2.55, 7.43], [2.64, 10.59, 7.4], [1.16, 7.87, 7.48], [2.9, 3.23, 7.19], [0.99, 0.77, 6.98], [2.8, 8.75, 7.32], [0.87, 6.09, 7.13], [5.63, 0.02, 8.65], [3.83, 8.04, 8.79], [5.7, 5.36, 8.72], [3.82, 2.66, 8.77], [5.69, 8.57, 8.85], [3.92, 6.1, 8.68], [0.02, 3.35, 8.78], [3.65, 0.7, 8.79], [2.88, 5.35, 10.38], [0.97, 2.7, 10.45], [2.79, 0.01, 10.43], [0.98, 7.96, 10.46], [2.87, 3.22, 10.42], [1.02, 0.77, 10.36], [2.85, 8.67, 10.44], [0.86, 6.0, 10.4], [0.0, 0.0, 12.04], [3.82, 8.04, 12.04], [5.67, 5.35, 12.04], [3.78, 2.62, 12.04], [0.04, 8.54, 12.04], [3.91, 6.12, 12.04], [5.66, 3.35, 12.04], [3.67, 0.67, 12.04], [2.87, 5.33, 13.67], [0.95, 2.71, 13.67], [2.81, 0.02, 13.67], [0.97, 7.96, 13.67], [2.86, 3.21, 13.67], [1.05, 0.78, 13.67], [2.85, 8.68, 13.67], [0.86, 6.0, 13.67], [0.0, 0.0, 15.3], [3.82, 8.04, 15.3], [5.67, 5.35, 15.3], [3.78, 2.62, 15.3], [0.04, 8.54, 15.3], [3.91, 6.12, 15.3], [5.66, 3.35, 15.3], [3.67, 0.67, 15.3], [2.87, 5.33, 16.93], [0.95, 2.71, 16.93], [2.81, 0.02, 16.93], [0.97, 7.96, 16.93], [2.86, 3.21, 16.93], [1.05, 0.78, 16.93], [2.85, 8.68, 16.93], [0.86, 6.0, 16.93], [0.0, 0.0, 18.57], [3.82, 8.04, 18.57], [5.67, 5.35, 18.57], [3.78, 2.62, 18.57], [0.04, 8.54, 18.57], [3.91, 6.12, 18.57], [5.66, 3.35, 18.57], [3.67, 0.67, 18.57], [2.87, 5.33, 20.2], [0.95, 2.71, 20.2], [2.81, 0.02, 20.2], [0.97, 7.96, 20.2], [2.86, 3.21, 20.2], [1.05, 0.78, 20.2], [2.85, 8.68, 20.2], [0.86, 6.0, 20.2], [0.0, 0.0, 21.83], [3.82, 8.04, 21.83], [5.67, 5.35, 21.83], [3.78, 2.62, 21.83], [0.04, 8.54, 21.83], [3.91, 6.12, 21.83], [5.66, 3.35, 21.83], [3.67, 0.67, 21.83], [2.87, 5.33, 23.46], [0.95, 2.71, 23.46], [2.81, 0.02, 23.46], [0.97, 7.96, 23.46], [2.86, 3.21, 23.46], [1.05, 0.78, 23.46], [2.85, 8.68, 23.46], [0.86, 6.0, 23.46], [0.01, 0.02, 25.14], [3.84, 8.04, 25.06], [5.66, 5.36, 25.08], [3.8, 2.62, 25.05], [0.06, 8.56, 25.07], [3.89, 6.11, 25.13], [5.67, 3.34, 25.07], [3.67, 0.67, 25.08], [2.82, 5.36, 26.82], [0.99, 2.7, 26.68], [2.83, 0.05, 26.76], [1.02, 7.99, 26.68], [2.87, 3.25, 26.67], [1.05, 0.77, 26.82], [2.9, 8.69, 26.7], [0.83, 6.03, 26.72], [5.66, 10.66, 28.47], [3.99, 7.93, 28.14], [5.48, 5.32, 28.22], [3.93, 2.56, 28.12], [0.12, 8.58, 28.27], [3.82, 6.11, 28.49], [5.69, 3.41, 28.22], [3.69, 0.74, 28.31], [4.63, 10.06, 50.62], [2.93, 0.86, 50.49], [0.58, 3.27, 50.49], [4.59, 2.06, 49.08], [1.79, 10.06, 49.0], [0.34, 0.71, 47.55], [3.16, 3.41, 47.55], [1.75, 2.06, 46.18], [4.63, 10.06, 46.21], [0.31, 3.37, 44.82], [3.2, 0.74, 44.82], [1.79, 10.05, 43.37], [4.59, 2.06, 43.37], [3.21, 3.38, 41.91], [0.3, 0.74, 41.91], [4.63, 10.06, 40.54], [1.75, 2.06, 40.56], [3.13, 0.71, 39.17], [0.37, 3.41, 39.18], [4.59, 2.06, 37.73], [1.79, 10.05, 37.72], [0.36, 0.71, 36.27], [3.15, 3.41, 36.27], [1.75, 2.05, 34.88], [4.67, 10.02, 34.92], [0.26, 3.35, 33.54], [3.22, 0.73, 33.57], [1.76, 4.69, 32.15], [4.51, 2.07, 32.05], [3.37, 3.64, 30.59], [0.6, 1.02, 30.83], [1.29, 3.06, 29.64], [4.61, 4.73, 50.62], [2.96, 6.19, 50.49], [0.6, 8.6, 50.49], [4.62, 7.39, 49.08], [1.77, 4.73, 49.0], [0.37, 6.04, 47.55], [3.19, 8.74, 47.55], [1.78, 7.39, 46.18], [4.61, 4.72, 46.21], [0.33, 8.71, 44.82], [3.22, 6.07, 44.82], [1.77, 4.72, 43.37], [4.62, 7.39, 43.37], [3.24, 8.71, 41.91], [0.32, 6.07, 41.91], [4.6, 4.72, 40.54], [1.78, 7.39, 40.56], [3.16, 6.04, 39.17], [0.4, 8.74, 39.18], [4.62, 7.39, 37.73], [1.77, 4.72, 37.72], [0.39, 6.04, 36.27], [3.17, 8.74, 36.27], [1.78, 7.39, 34.87], [4.6, 4.73, 34.93], [0.29, 8.64, 33.48], [3.24, 6.08, 33.53], [1.81, 10.01, 32.17], [4.58, 7.34, 31.97], [3.38, 8.94, 30.6], [0.53, 6.13, 30.67], [1.38, 8.15, 29.67]], "relaxed_positions_A": [[2.76, 5.26, 7.13], [1.18, 2.55, 7.43], [2.64, 10.59, 7.4], [1.16, 7.87, 7.48], [2.9, 3.23, 7.19], [0.99, 0.77, 6.98], [2.8, 8.75, 7.32], [0.87, 6.09, 7.13], [5.63, 0.02, 8.65], [3.83, 8.04, 8.79], [5.7, 5.36, 8.72], [3.82, 2.66, 8.77], [5.69, 8.57, 8.85], [3.92, 6.1, 8.68], [0.02, 3.35, 8.78], [3.65, 0.7, 8.79], [2.88, 5.35, 10.38], [0.97, 2.7, 10.45], [2.79, 0.01, 10.43], [0.98, 7.96, 10.46], [2.87, 3.22, 10.42], [1.02, 0.77, 10.36], [2.85, 8.67, 10.44], [0.86, 6.0, 10.4], [0.0, 0.0, 12.04], [3.82, 8.04, 12.04], [5.67, 5.35, 12.04], [3.78, 2.62, 12.04], [0.04, 8.54, 12.04], [3.91, 6.12, 12.04], [5.66, 3.35, 12.04], [3.67, 0.67, 12.04], [2.87, 5.33, 13.67], [0.95, 2.71, 13.67], [2.81, 0.02, 13.67], [0.97, 7.96, 13.67], [2.86, 3.21, 13.67], [1.05, 0.78, 13.67], [2.85, 8.68, 13.67], [0.86, 6.0, 13.67], [0.0, 0.0, 15.3], [3.82, 8.04, 15.3], [5.67, 5.35, 15.3], [3.78, 2.62, 15.3], [0.04, 8.54, 15.3], [3.91, 6.12, 15.3], [5.66, 3.35, 15.3], [3.67, 0.67, 15.3], [2.87, 5.33, 16.93], [0.95, 2.71, 16.93], [2.81, 0.02, 16.93], [0.97, 7.96, 16.93], [2.86, 3.21, 16.93], [1.05, 0.78, 16.93], [2.85, 8.68, 16.93], [0.86, 6.0, 16.93], [0.0, 0.0, 18.57], [3.82, 8.04, 18.57], [5.67, 5.35, 18.57], [3.78, 2.62, 18.57], [0.04, 8.54, 18.57], [3.91, 6.12, 18.57], [5.66, 3.35, 18.57], [3.67, 0.67, 18.57], [2.87, 5.33, 20.2], [0.95, 2.71, 20.2], [2.81, 0.02, 20.2], [0.97, 7.96, 20.2], [2.86, 3.21, 20.2], [1.05, 0.78, 20.2], [2.85, 8.68, 20.2], [0.86, 6.0, 20.2], [0.0, 0.0, 21.83], [3.82, 8.04, 21.83], [5.67, 5.35, 21.83], [3.78, 2.62, 21.83], [0.04, 8.54, 21.83], [3.91, 6.12, 21.83], [5.66, 3.35, 21.83], [3.67, 0.67, 21.83], [2.87, 5.33, 23.46], [0.95, 2.71, 23.46], [2.81, 0.02, 23.46], [0.97, 7.96, 23.46], [2.86, 3.21, 23.46], [1.05, 0.78, 23.46], [2.85, 8.68, 23.46], [0.86, 6.0, 23.46], [0.01, 0.02, 25.14], [3.84, 8.04, 25.05], [5.65, 5.36, 25.08], [3.8, 2.62, 25.05], [0.06, 8.56, 25.07], [3.89, 6.11, 25.13], [5.67, 3.34, 25.07], [3.67, 0.67, 25.08], [2.82, 5.36, 26.83], [1.0, 2.7, 26.67], [2.84, 0.05, 26.76], [1.02, 7.99, 26.67], [2.87, 3.25, 26.66], [1.05, 0.77, 26.82], [2.9, 8.69, 26.69], [0.82, 6.04, 26.72], [5.68, 10.67, 28.48], [3.99, 7.93, 28.14], [5.49, 5.32, 28.22], [3.93, 2.56, 28.12], [0.12, 8.58, 28.27], [3.82, 6.11, 28.49], [5.69, 3.41, 28.21], [3.69, 0.74, 28.3], [4.63, 10.06, 50.63], [2.93, 0.86, 50.5], [0.58, 3.27, 50.5], [4.59, 2.06, 49.08], [1.79, 10.06, 49.01], [0.34, 0.71, 47.56], [3.16, 3.41, 47.56], [1.75, 2.06, 46.19], [4.63, 10.06, 46.22], [0.31, 3.37, 44.83], [3.2, 0.74, 44.83], [1.79, 10.05, 43.38], [4.59, 2.05, 43.38], [3.21, 3.37, 41.92], [0.3, 0.74, 41.92], [4.63, 10.06, 40.54], [1.75, 2.06, 40.57], [3.13, 0.7, 39.18], [0.37, 3.4, 39.18], [4.59, 2.05, 37.73], [1.79, 10.05, 37.73], [0.36, 0.71, 36.27], [3.15, 3.4, 36.27], [1.75, 2.06, 34.89], [4.67, 10.03, 34.94], [0.25, 3.34, 33.55], [3.21, 0.72, 33.59], [1.76, 4.69, 32.18], [4.49, 2.08, 32.06], [3.37, 3.65, 30.59], [0.59, 1.0, 30.85], [1.3, 3.03, 29.63], [4.61, 4.73, 50.63], [2.96, 6.19, 50.5], [0.6, 8.6, 50.5], [4.62, 7.39, 49.08], [1.77, 4.73, 49.01], [0.37, 6.04, 47.56], [3.19, 8.74, 47.56], [1.78, 7.39, 46.19], [4.61, 4.72, 46.22], [0.33, 8.7, 44.83], [3.22, 6.07, 44.83], [1.77, 4.72, 43.38], [4.62, 7.39, 43.38], [3.24, 8.71, 41.92], [0.32, 6.07, 41.92], [4.6, 4.72, 40.54], [1.78, 7.39, 40.57], [3.16, 6.04, 39.18], [0.4, 8.74, 39.18], [4.62, 7.39, 37.73], [1.77, 4.72, 37.73], [0.39, 6.04, 36.27], [3.17, 8.74, 36.27], [1.77, 7.4, 34.88], [4.6, 4.73, 34.95], [0.28, 8.64, 33.51], [3.23, 6.07, 33.56], [1.8, 9.99, 32.19], [4.57, 7.34, 31.98], [3.37, 8.95, 30.6], [0.52, 6.12, 30.68], [1.38, 8.13, 29.67]], "largest_force_eV_per_A": 0.016}, "notes_on_the_results": {"known_limit": "Our DFT code often warns that a k-mesh, which is shifted off Γ, lacks the crystal's symmetry. For 107 bulk crystals with that warning, the HSE06 gaps were within 0.1 eV of VASP's. Its effect on the slabs is untested. ", "warnings": ["Cu₂ZnGeSe₄'s bare levels, and so the dipole, are those of its partly filled plane, and may be far from a real surface's. So may the line-up, where the crystals hardly bond."]}, "run_times": ["structure search with the learned potential PET-MAD and D3 (176 atoms): 427 s on 16 vCPUs (AMD EPYC).", "r²SCAN+rVV10 potentials and edges of a bulk crystal in our DFT code, 2 runs (8 atoms): 9 to 13 s each on 16 vCPUs (AMD EPYC, Intel Xeon).", "HSE06 band edges of a bulk crystal in our DFT code, 2 runs (8 atoms): 9 to 12 s each on 16 vCPUs (AMD EPYC, Intel Xeon).", "r²SCAN+rVV10 relaxation of a slab in our DFT code, 3 runs (64 to 176 atoms): 76 to 977 s each on 16 vCPUs (AMD EPYC, Intel Xeon).", "r²SCAN+rVV10 single point of a slab in our DFT code, 3 runs (64 to 176 atoms): 54 to 340 s each on 16 vCPUs (AMD EPYC, Intel Xeon)."]}